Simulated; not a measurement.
{"series": "Adsorption of compounds of Hf on 4H-SiC(0001), with one H on each top Si atom", "what_changes": "the ligands", "about": "These values are gathered from the members' own records, and the series may have further members that aren't given here. A pair of members is compared in the methods that have both. The methods disagree on it if two put it in opposite orders, each by more than any stated margin, and it's otherwise too close to tell if one is within that margin. Signs are counted likewise. A percentage is null where the mean size is within the margin. Agreement between methods doesn't show that they're right.", "quantities": [{"quantity": "adsorption energy, in eV", "methods_and_checks": ["Plane-wave PAW DFT, with one adsorbate in a periodic slab's cell. A learned potential proposed the poses, r²SCAN+rVV10 relaxed the best, and the other functionals took its lowest structure, which they relaxed again on metals and left as it was elsewhere, so another form may be lower in them. Each value is for the lowest structure found in which the adsorbate stays whole, counted from the clean slab and the free adsorbate, and is negative for binding. A member that reacted in every start, or in effect in its lowest structure, is missing. Reactions weren't searched for and no barrier was calculated, so a member with no remark on a lower product may be only metastable too. Members can also differ in their cell, as each one's coverage shows, and unlike surfaces in their slab's thickness and in how fully they're ended."], "members": [{"member": "HfCl4", "note": "1.0 per nm²; no bond to the surface; its class is unchecked against measurements", "r²SCAN+rVV10": -0.32, "rev-vdW-DF2": -0.31, "RPBE-D3": -0.37, "HSE06-D3": -0.53, "ωB97M-V": -0.41}, {"member": "Hf(NMe2)4", "note": "1.0 per nm²; no bond to the surface; without the slab its periodic images attract it by 0.06 eV in r²SCAN+rVV10; its class is unchecked against measurements", "r²SCAN+rVV10": -0.59, "rev-vdW-DF2": -0.56, "RPBE-D3": -0.64, "HSE06-D3": -0.8, "ωB97M-V": -0.74}, {"member": "HfCp(NMe2)3", "note": "1.0 per nm²; no bond to the surface; without the slab its periodic images attract it by 0.06 eV in r²SCAN+rVV10; its class is unchecked against measurements", "r²SCAN+rVV10": -0.61, "rev-vdW-DF2": -0.58, "RPBE-D3": -0.65, "HSE06-D3": -0.81, "ωB97M-V": -0.78}, {"member": "Hf(NEtMe)4", "note": "0.6 per nm²; no bond to the surface; its class is unchecked against measurements", "r²SCAN+rVV10": -0.61, "rev-vdW-DF2": -0.58, "RPBE-D3": -0.66, "HSE06-D3": -0.82, "ωB97M-V": -0.78}], "agreement": {"margin": 0.05, "all methods": {"on_each_member's_sign": {"agree": 4, "disagree": 0}, "on_each_pair's_order": {"agree": 3, "disagree": 0, "too_close_to_tell": 3}}, "rev-vdW-DF2 against r²SCAN+rVV10": {"on_each_member's_sign": {"agree": 4, "disagree": 0}, "on_each_pair's_order": {"agree": 3, "disagree": 0, "too_close_to_tell": 3}, "mean_difference": 0.025, "mean_absolute_difference_as_percent_of_the_mean_size": 4.7, "mean_absolute_difference_in_changes_between_members_as_percent_of_their_mean_size": 6.7}, "RPBE-D3 against r²SCAN+rVV10": {"on_each_member's_sign": {"agree": 4, "disagree": 0}, "on_each_pair's_order": {"agree": 3, "disagree": 0, "too_close_to_tell": 3}, "mean_difference": -0.0475, "mean_absolute_difference_as_percent_of_the_mean_size": 8.9, "mean_absolute_difference_in_changes_between_members_as_percent_of_their_mean_size": 3.4}, "HSE06-D3 against r²SCAN+rVV10": {"on_each_member's_sign": {"agree": 4, "disagree": 0}, "on_each_pair's_order": {"agree": 3, "disagree": 0, "too_close_to_tell": 3}, "mean_difference": -0.208, "mean_absolute_difference_as_percent_of_the_mean_size": 39.0, "mean_absolute_difference_in_changes_between_members_as_percent_of_their_mean_size": 3.4}, "ωB97M-V against r²SCAN+rVV10": {"on_each_member's_sign": {"agree": 4, "disagree": 0}, "on_each_pair's_order": {"agree": 3, "disagree": 0, "too_close_to_tell": 3}, "mean_difference": -0.145, "mean_absolute_difference_as_percent_of_the_mean_size": 27.2, "mean_absolute_difference_in_changes_between_members_as_percent_of_their_mean_size": 29.2}}}]}